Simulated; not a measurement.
{"formula": "La7Rh17P12", "space_group": "C2/m", "property": "orbital make-up of the electronic states", "method": {"name": "r²SCAN, with Löwdin's projections of the states", "program": "our DFT code", "known_error": "In our tests on 61 crystals, our DFT code and VASP agreed within 0.05 eV on a centre and 1 point on a share nine times in ten, but another choice of orbitals often changes a share by 10 to 60% of itself, and typically moves a centre by 0.1 eV, or by 0.3 for an early metal's d and 0.7 for a metal's p."}, "notes": ["Our DFT code projects the states on free atoms' orbitals, made orthogonal by Löwdin's method, and our own script averages over energy, so counts and shares are approximate.", "A shell's centre is the mean energy of the middle 80% of its filled states, over all its element's atoms, and its marks are the means around their 10% and 90% points. Its count includes its share of the bonds, so a formally empty shell has one too.", "Energies are from the Fermi level, and states are counted down to −12 eV, or −17 for La 5d and P 3p. A shell may have gaps between its marks, so its centre is a mean and needn't be a level. Weight in a distant band can pull a mark far out, and the centre too.", "Densities of states are of both spins, and are converged to about 5%, except beside narrow peaks and in dips. Those at the Fermi level are averaged over about 0.1 eV, so beside a steep edge they take in its tail.", "The rest of the states lies in shells that aren't named, such as most elements' outer s, or in no orbital, as between the atoms. Most metals' empty p shells aren't projected on, so their neighbours' counts and shares take in part of that weight.", "The d shell of La is wide enough to take in part of the neighbours' states, so its weight in the filled states and at the Fermi level can be too high.", "The f shell of La is empty in the free atom, so its count is mixed in from other states, and its weight in the filled states and at the Fermi level depends much on the projection."], "structure": {"cell": {"a": 24.106, "b": 3.978, "c": 13.527, "beta": 111.46}, "sites": [["La", "2a", 0, 0, 0], ["La", "4i", 0.0843, 0, 0.7572], ["La", "4i", 0.1319, 0, 0.5001], ["La", "4i", 0.2648, 0, 0.808], ["Rh", "2c", 0, 0, 0.5], ["Rh", "4i", 0.0443, 0, 0.2416], ["Rh", "4i", 0.1633, 0, 0.2827], ["Rh", "4i", 0.2051, 0, 0.9888], ["Rh", "4i", 0.2792, 0, 0.5725], ["Rh", "4i", 0.3377, 0, 0.3082], ["Rh", "4i", 0.3869, 0, 0.0415], ["Rh", "4i", 0.4045, 0, 0.849], ["Rh", "4i", 0.4734, 0, 0.6271], ["P", "4i", 0.1336, 0, 0.0799], ["P", "4i", 0.263, 0, 0.3851], ["P", "4i", 0.311, 0, 0.1131], ["P", "4i", 0.3842, 0, 0.6733], ["P", "4i", 0.441, 0, 0.4279], ["P", "4i", 0.4872, 0, 0.1715]], "relaxed_in": "r²SCAN", "starting_structure": "a guess, made by putting other elements into another crystal's structure, and relaxing or resizing it with learned potentials"}, "values": {"filled_shells": {"La 5d": {"electrons_per_atom": 2.2, "centre_eV": -3.13, "lower_mark_eV": null, "upper_mark_eV": -0.5}, "La 4f": {"electrons_per_atom": 0.2, "centre_eV": -2.16, "lower_mark_eV": -5.3, "upper_mark_eV": -0.3}, "Rh 4d": {"electrons_per_atom": 8.3, "centre_eV": -2.99, "lower_mark_eV": -5.6, "upper_mark_eV": -1.1}, "P 3p": {"electrons_per_atom": 3.5, "centre_eV": -4.61, "lower_mark_eV": -6.5, "upper_mark_eV": -1.3}}, "states_at_the_fermi_level_per_eV_per_atom": 0.4, "mean_states_per_eV_per_atom_in_ranges_from_the_fermi_level": {"−1.5 to 0 eV": 0.63, "−0.3 to 0 eV": 0.45, "0 to 0.3 eV": 0.34, "0 to 1.5 eV": 0.46}, "shares_at_the_fermi_level_percent": {"Rh 4d": 49, "P 3p": 20, "La 5d": 20, "La 4f": 4, "the rest": 8}, "states_at_the_fermi_level_per_eV_per_atom_of_its_element": {"La 5d": 0.41, "La 4f": 0.075, "Rh 4d": 0.42, "P 3p": 0.24}}, "ground_state": {"method": "r²SCAN", "program": "our DFT code", "energy_above_hull_meV_per_atom": 0, "magnetic_order": "none"}, "notes_on_the_results": {"notes": ["Part of La 5d lies far down, among the s bands, which pull its lower mark down to −8.8 eV, so that isn't given as a value.", "Within 1.5 eV of the Fermi level the density of states, per eV and atom and averaged over about 0.1 eV, is highest (1.07) at the lower end of that range. Within 1.5 eV of the Fermi level it is lowest (0.31) at +1.40 eV."]}, "run_times": {"this_property": ["Our DFT code, r²SCAN single point with density of states (36 atoms, 243 k-points, 1,734-point k-mesh for the density of states): 21 min on 16 vCPUs (Intel Xeon)."]}}